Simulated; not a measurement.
{"series": "Adsorption of AlCl3 on the H-ended close-packed faces of group IV", "what_changes": "the crystal", "about": "These values are gathered from the members' own records, and the series may have further members that aren't given here. A pair of members is compared in the methods that have both. The methods disagree on it if two put it in opposite orders, each by more than any stated margin, and it's otherwise too close to tell if one is within that margin. Signs are counted likewise. A percentage is null where the mean size is within the margin. Agreement between methods doesn't show that they're right.", "quantities": [{"quantity": "adsorption energy, in eV", "methods_and_checks": ["Plane-wave PAW DFT, with one adsorbate in a periodic slab's cell. A learned potential proposed the poses, r²SCAN+rVV10 relaxed the best, and the other functionals took its lowest structure, which they relaxed again on metals and left as it was elsewhere, so another form may be lower in them. Each value is for the lowest structure found in which the adsorbate stays whole, counted from the clean slab and the free adsorbate, and is negative for binding. A member that reacted in every start, or in effect in its lowest structure, is missing. Reactions weren't searched for and no barrier was calculated, so a member with no remark on a lower product may be only metastable too. Members can also differ in their cell, as each one's coverage shows, and unlike surfaces in their slab's thickness and in how fully they're ended."], "members": [{"member": "diamond(111), with one H on each top C atom", "note": "1.1 per nm²; no bond to the surface; counted from the monomer, though its vapour can be largely dimers; its class is unchecked against measurements", "r²SCAN+rVV10": -0.47, "rev-vdW-DF2": -0.41, "RPBE-D3": -0.45, "HSE06-D3": -0.55, "ωB97M-V": -0.53}, {"member": "4H-SiC(000-1), with one H on each top C atom", "note": "1.0 per nm²; Al partly bonded to the surface's H at 2.14 Å; counted from the monomer, though its vapour can be largely dimers; its class is unchecked against measurements", "r²SCAN+rVV10": -0.47, "rev-vdW-DF2": -0.45, "RPBE-D3": -0.53, "HSE06-D3": -0.67, "ωB97M-V": -0.52}, {"member": "4H-SiC(0001), with one H on each top Si atom", "note": "1.0 per nm²; Al partly bonded to the surface's H at 2.05 Å; counted from the monomer, though its vapour can be largely dimers; its class is unchecked against measurements", "r²SCAN+rVV10": -0.45, "rev-vdW-DF2": -0.43, "RPBE-D3": -0.49, "HSE06-D3": -0.68, "ωB97M-V": -0.5}, {"member": "Si(111), with one H on each top Si atom", "note": "0.9 per nm²; Al partly bonded to the surface's H at 1.83 Å; counted from the monomer, though its vapour can be largely dimers; its class is unchecked against measurements", "r²SCAN+rVV10": -0.62, "rev-vdW-DF2": -0.62, "RPBE-D3": -0.61, "HSE06-D3": -0.82, "ωB97M-V": -0.64}, {"member": "Ge(111), with one H on each top Ge atom", "note": "0.8 per nm²; Al bonded to the surface's H at 1.79 Å; counted from the monomer, though its vapour can be largely dimers; its class is unchecked against measurements", "r²SCAN+rVV10": -0.72, "rev-vdW-DF2": -0.7, "RPBE-D3": -0.73, "HSE06-D3": -0.92, "ωB97M-V": -0.71}], "agreement": {"margin": 0.05, "all methods": {"on_each_member's_sign": {"agree": 5, "disagree": 0}, "on_each_pair's_order": {"agree": 7, "disagree": 0, "too_close_to_tell": 3}}, "rev-vdW-DF2 against r²SCAN+rVV10": {"on_each_member's_sign": {"agree": 5, "disagree": 0}, "on_each_pair's_order": {"agree": 7, "disagree": 0, "too_close_to_tell": 3}, "mean_difference": 0.024, "mean_absolute_difference_as_percent_of_the_mean_size": 4.4, "mean_absolute_difference_in_changes_between_members_as_percent_of_their_mean_size": 17.4}, "RPBE-D3 against r²SCAN+rVV10": {"on_each_member's_sign": {"agree": 5, "disagree": 0}, "on_each_pair's_order": {"agree": 7, "disagree": 0, "too_close_to_tell": 3}, "mean_difference": -0.016, "mean_absolute_difference_as_percent_of_the_mean_size": 5.1, "mean_absolute_difference_in_changes_between_members_as_percent_of_their_mean_size": 30.4}, "HSE06-D3 against r²SCAN+rVV10": {"on_each_member's_sign": {"agree": 5, "disagree": 0}, "on_each_pair's_order": {"agree": 7, "disagree": 0, "too_close_to_tell": 3}, "mean_difference": -0.182, "mean_absolute_difference_as_percent_of_the_mean_size": 33.3, "mean_absolute_difference_in_changes_between_members_as_percent_of_their_mean_size": 43.5}, "ωB97M-V against r²SCAN+rVV10": {"on_each_member's_sign": {"agree": 5, "disagree": 0}, "on_each_pair's_order": {"agree": 7, "disagree": 0, "too_close_to_tell": 3}, "mean_difference": -0.034, "mean_absolute_difference_as_percent_of_the_mean_size": 7.0, "mean_absolute_difference_in_changes_between_members_as_percent_of_their_mean_size": 24.6}}}]}